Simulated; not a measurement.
{"material": "P4/mmm FePd(001) on C2/m Gd₃BiO₃(100)", "family": "metals on semiconductors and insulators", "design": {"substrate": "Gd3BiO3", "film": "FePd", "fit": 1}, "method": "One abrupt interface between two stoichiometric slabs in vacuum, at 0 K, with the film strained to the substrate. Indices are on the axes of each space group's standard setting. Each crystal was relaxed beforehand in r²SCAN+rVV10 in VASP. The learned potential PET-MAD ranked its faces and endings, and with D3 chose the arrangement, and but for magnetic metals and some other magnets set the film's thinning and inner displacements and each slab's far face, which DFT holds as they are. r²SCAN+rVV10 in our DFT code (PAW, 480 eV, dipole correction) relaxed up to 6 Å on each side of the interface, and the same atoms of each slab alone, for up to three pairs of endings. The values are those of the pair with the highest work of separation less the cost of its two cuts, which is the potential's less what the bare slabs gain in DFT. Band edges are those of the unstrained bulk crystals in HSE06, plus any spin–orbit shift from r²SCAN in VASP, lined up by the atoms' potentials in each slab's middle, and followed to the interface along any field there.", "check_against_measurements": {"summary": "The barriers were compared with published measurements on 249 pairs, whatever face was measured and with a pair's two barriers related by its measured gap, and were 0.45 eV off for electrons and 0.53 for holes (root mean square), with the largest misses on wide gaps. Their differences between two substrates under one metal beat predicting none, though for electrons only narrowly without the gaps of over 5 eV, but those between two metals on one substrate didn't: they were 0.44 eV off against 0.38, though 70% of those measured at 0.2 eV or more had the right sign. The works were compared with those of 62 pairs, mostly from liquid drops on ceramics or glass and then raised by 28% (the median by which the solid metals' calculated surface energies exceed their liquids' measured surface tensions), and were 0.76 J/m² too high on average, most of all on nitrides, SiC and diamond, and their differences were worse than predicting none (1.04 against 0.54 J/m²). The dipole is unchecked. Where two metals' barriers were calculated to differ by 0.65 eV or more, the measured difference was typically a third of that, so a ranking of metals is the calculation's, and may not hold in real contacts. The 25 electron barriers that were calculated at 0.6 eV or less, with 1.5 eV or more for holes, were 0.5 eV too low on average. About a fifth of the library was added after this comparison: most of its magnets, ordered alloys and semimetals, every crystal of over 24 atoms, and those with Pr, Nd or a noble gas. Eleven electron barriers with those metals, seven of them Cr's, were then 0.77 eV off, or 0.43 without Cr on BN, which was 2.2 eV too low. Three more were stopped unfinished.", "properties": {"electron barrier": {"bar": "missed, with an error in a change of substrate of 0.63 eV, against a bar of 0.40 and 1.31 for predicting no change", "least_change_taken_as_resolved": "0.65 eV"}, "hole barrier": {"bar": "missed, with an error in a change of substrate of 0.80 eV, against a bar of 0.40 and 1.71 for predicting no change", "least_change_taken_as_resolved": "0.8 eV"}}, "failed": {"a barrier's change between two metals on one substrate": "an error of 0.44 eV, against a bar of 0.40 and 0.38 for predicting no change", "work of separation": "an error in a change of 1.04 J/m², against a bar of 0.45 and 0.54 for predicting no change"}}, "known_limit": "Against measurements of liquid metals on crystals with a gap, this method's works of separation did worse than predicting no change. They are those of ideal, clean faces, and can be many times the measured ones, above all on diamond, SiC and nitrides. Where our DFT code holds a lanthanide's 4f shell in the core, it uses pslibrary's PAW files with an added f projector. That projector was set by agreement with VASP, so a repeat in VASP isn't wholly independent.", "warnings": ["Spin–orbit coupling may close or invert Gd₃BiO₃'s gap, which these edges don't allow for, so they may be out by a few tenths of an eV.", "r²SCAN often makes a magnetic metal's moments too large, as it may FePd's.", "The 4f electrons of Gd are held in the core, as for a trivalent atom, by pslibrary's PAW files with an added f projector that was set by agreement with VASP.", "Nothing tests how far the two crystals would react in time, or whether this interface could be grown. Other faces, endings or oxygen contents can give very different values."], "caution": "Some of these results are doubtful; see the notes after them.", "substrate": {"formula": "Gd3BiO3", "space_group": "C2/m", "lattice_lengths_A": [13.196, 3.935, 11.794], "face": "(100)", "cells_in_the_ending": 1, "outer_planes_before_relaxing": "O, Gd₂Bi at 0.7 Å, GdO at 1.1 Å, O at 1.5 Å", "on_the_relaxed_bare_face": "each element's outermost atom lies at a depth of 0.0 Å for O, 0.4 Å for Bi and 0.7 Å for Gd", "hse06_gap_eV": 0.62, "r2scan_rvv10_gap_without_spin_orbit_coupling_eV": 0.48, "spin_orbit_coupling_included": true, "bare_ionisation_energy_eV": 2.56, "bare_electron_affinity_eV": 1.94}, "film": {"formula": "FePd", "space_group": "P4/mmm", "lattice_lengths_A": [2.7, 2.7, 3.721], "face": "(001)", "cells_in_the_ending": 1, "outer_planes_before_relaxing": "Pd, Fe at 1.9 Å", "on_the_relaxed_bare_face": "each element's outermost atom lies at a depth of 0.0 Å for Pd and 1.7 Å for Fe", "note": "The lattice lengths are the unstrained crystal's, and the bare levels the strained film's.", "bare_work_function_eV": 4.71}, "fit": "6 cells of FePd(001) on 1 of Gd₃BiO₃(100), with [110] along [010], in 46.4 Å² and 104 atoms; the film is strained by +3.0% and +3.0% in the plane and −3.3% along its normal", "values": {"electron_barrier_eV": 0.95, "hole_barrier_eV": -0.33, "work_of_separation_J_per_m2": 2.04, "shortest_distance_across_A": 2.24, "interface_dipole_eV": 1.82}, "standard_errors": {"electron_barrier_eV": 0.33, "hole_barrier_eV": 0.33, "interface_dipole_eV": 0.33}, "definitions": {"electron_barrier_eV": "The substrate's conduction edge less the Fermi level.", "hole_barrier_eV": "The Fermi level less the substrate's valence edge.", "work_of_separation_J_per_m2": "The energy to part the interface into two relaxed slabs, with the film still strained.", "shortest_distance_across_A": "The shortest distance between an atom of the substrate and one of the film.", "interface_dipole_eV": "How far joining raises the film's levels against the substrate's, from where a common vacuum level puts them.", "standard_errors": "Rough allowances for tied endings, a field in a slab, charge in r²SCAN's bands or a semimetal's gap on the k-mesh. They aren't statistical, and leave out the method's own error."}, "search": ["the learned potential PET-MAD, with D3's dispersion, relaxed 32 placings of 2 pairs of endings, and has a work of separation of 1.92 J/m² for this one", "Gd₃BiO₃ ends, before relaxing and in one cell of its face, in O, Gd₂Bi at 0.7 Å, GdO at 1.1 Å, O at 1.5 Å", "FePd ends, before relaxing and in one cell of its face, in Pd, Fe at 1.9 Å", "the potential has no spin, and was given Y in place of Gd and Cr in place of Fe", "in the search, magnetic FePd kept its bulk's structure throughout"], "other_endings": ["in the same DFT with FePd ending in Fe, Pd at 1.9 Å, which ranks 0.25 J/m² behind: electron barrier 0.74 eV, hole barrier −0.12 eV, dipole +1.55 eV and work of separation 1.78 J/m², with a bare work function of 4.23 eV for FePd and Fe–O nearest across (its joined cell's furthest atom, of Bi, moved 0.60 Å; less sure, for charge in r²SCAN's own bands, a negative barrier, states deep in a bare slab's gap and an unsettled relaxation)"], "bonding": "shortest distance across 2.24 Å (Pd–O, the film's atom first); contacts within 1.17 times their covalent radii and 0.7 Å of both atoms' shortest: Pd–O 2.2 per nm² at 2.24 Å, Pd–Gd 15.1 per nm² at 2.79–3.62 Å, Pd–Bi 8.6 per nm² at 2.83–3.05 Å", "magnetism": ["bulk FePd is ferromagnetic, with 3.2 µB on Fe and 3.5 µB for each formula unit, which came lowest from 6 collinear starts in VASP's r²SCAN before it was relaxed, by 87 meV for each magnetic atom; longer and non-collinear orders weren't tried, and the real crystal's may differ", "in our DFT code's spheres, which differ from VASP's, its magnetic atoms nearest the interface have 3.3 to 3.4 µB on Fe, against 3.4 µB on Fe at the bare face; inside the slab they have 3.3 µB on Fe", "with spins started as in the bulk, the joined cell has 84.7 µB, and its parts 85.9"], "moments_of_the_structures_atoms_bohr_magnetons": [0.0, -0.0, -0.0, -0.0, -0.0, -0.0, -0.0, -0.0, 0.0, -0.0, 0.0, 0.0, 0.0, -0.0, 0.0, 0.0, 0.0, 0.0, 0.0, 0.0, 0.0, -0.0, 0.0, -0.0, 0.0, 0.0, 0.0, 0.0, 0.0, 0.0, 0.0, -0.0, 0.0, -0.0, 0.0, 0.0, 0.0, -0.0, 0.0, 0.0, 0.0, 0.0, -0.0, 0.05, 0.0, 0.0, 0.0, 0.0, 0.0, 0.0, -0.0, -0.0, -0.0, -0.0, -0.01, 0.01, 3.32, 0.36, 3.31, 0.37, 3.3, 0.4, 3.29, 0.2, 3.33, 0.36, 3.31, 0.37, 3.3, 0.36, 3.34, 0.25, 3.33, 0.36, 3.31, 0.37, 3.31, 0.39, 3.31, 0.22, 3.32, 0.36, 3.31, 0.38, 3.31, 0.38, 3.29, 0.31, 3.33, 0.36, 3.31, 0.38, 3.31, 0.4, 3.31, 0.23, 3.32, 0.36, 3.31, 0.36, 3.31, 0.38, 3.37, 0.26], "structure": {"cell_A": [[3.935, 0.0, 0.0], [0.0, 11.794, 0.0], [0.0, 0.0, 50.4]], "symbols": "O Bi Gd Gd Gd O O O O Gd Gd Gd Bi O O Bi Gd Gd Gd O O O O Gd Gd Gd Bi O O Bi Gd Gd Gd O O O O Gd Gd Gd Bi O O Bi Gd Gd Gd O O O O Gd Gd Gd Bi O Fe Pd Fe Pd Fe Pd Fe Pd Fe Pd Fe Pd Fe Pd Fe Pd Fe Pd Fe Pd Fe Pd Fe Pd Fe Pd Fe Pd Fe Pd Fe Pd Fe Pd Fe Pd Fe Pd Fe Pd Fe Pd Fe Pd Fe Pd Fe Pd", "substrate_atoms": 56, "positions_from_the_learned_potential_A": [[3.93, 2.96, 7.24], [1.96, 8.06, 7.45], [3.93, 5.14, 7.86], [3.93, 10.63, 7.92], [1.97, 2.32, 8.04], [1.96, 11.75, 8.19], [1.97, 4.48, 8.57], [3.93, 5.83, 9.96], [3.93, 10.35, 10.12], [3.93, 7.99, 10.27], [1.96, 11.49, 10.61], [1.97, 5.07, 10.75], [0.0, 2.2, 10.73], [1.97, 7.56, 11.34], [1.97, 11.38, 12.8], [3.93, 4.95, 13.46], [1.97, 2.1, 13.48], [1.97, 7.51, 13.57], [0.0, 10.92, 13.84], [3.93, 8.6, 13.93], [0.0, 1.31, 14.27], [1.97, 2.69, 15.67], [1.97, 7.19, 16.01], [1.97, 4.87, 16.1], [3.93, 8.28, 16.37], [3.93, 1.89, 16.46], [1.97, 10.84, 16.48], [0.0, 4.41, 17.14], [3.93, 8.22, 18.6], [1.97, 1.79, 19.25], [0.0, 10.74, 19.27], [0.0, 4.35, 19.36], [1.97, 7.76, 19.64], [1.97, 5.45, 19.73], [1.97, 9.94, 20.06], [3.93, 11.33, 21.46], [0.0, 4.03, 21.8], [0.0, 1.71, 21.89], [1.97, 5.12, 22.16], [1.97, 10.53, 22.25], [0.0, 7.68, 22.27], [1.97, 1.25, 22.93], [1.97, 5.0, 24.4], [3.93, 10.41, 24.97], [1.97, 7.56, 25.06], [1.97, 1.21, 25.17], [0.0, 4.59, 25.43], [3.93, 2.34, 25.6], [0.0, 6.74, 25.78], [1.97, 8.13, 27.17], [1.97, 0.89, 27.4], [1.98, 10.33, 27.75], [3.93, 1.91, 28.0], [0.0, 7.43, 27.96], [1.96, 4.61, 28.3], [0.01, 9.62, 28.42], [1.95, 0.92, 43.16], [3.92, 0.92, 41.36], [1.95, 0.92, 39.56], [3.92, 0.92, 37.77], [1.95, 0.92, 35.97], [3.92, 0.92, 34.17], [1.95, 0.92, 32.37], [3.92, 0.92, 30.57], [1.95, 4.85, 43.16], [3.92, 4.85, 41.36], [1.95, 4.85, 39.56], [3.92, 4.85, 37.77], [1.95, 4.85, 35.97], [3.92, 4.85, 34.17], [1.95, 4.85, 32.37], [3.92, 4.85, 30.57], [3.92, 2.89, 43.16], [1.95, 2.89, 41.36], [3.92, 2.89, 39.56], [1.95, 2.89, 37.77], [3.92, 2.89, 35.97], [1.95, 2.89, 34.17], [3.92, 2.89, 32.37], [1.95, 2.89, 30.57], [1.95, 8.79, 43.16], [3.92, 8.79, 41.36], [1.95, 8.79, 39.56], [3.92, 8.79, 37.77], [1.95, 8.79, 35.97], [3.92, 8.79, 34.17], [1.95, 8.79, 32.37], [3.92, 8.79, 30.57], [3.92, 6.82, 43.16], [1.95, 6.82, 41.36], [3.92, 6.82, 39.56], [1.95, 6.82, 37.77], [3.92, 6.82, 35.97], [1.95, 6.82, 34.17], [3.92, 6.82, 32.37], [1.95, 6.82, 30.57], [3.92, 10.75, 43.16], [1.95, 10.75, 41.36], [3.92, 10.75, 39.56], [1.95, 10.75, 37.77], [3.92, 10.75, 35.97], [1.95, 10.75, 34.17], [3.92, 10.75, 32.37], [1.95, 10.75, 30.57]], "relaxed_positions_A": [[3.93, 2.96, 7.24], [1.96, 8.06, 7.45], [3.93, 5.14, 7.86], [3.93, 10.63, 7.92], [1.97, 2.32, 8.04], [1.96, 11.75, 8.19], [1.97, 4.48, 8.57], [3.93, 5.83, 9.96], [3.93, 10.35, 10.12], [3.93, 7.99, 10.27], [1.96, 11.49, 10.61], [1.97, 5.07, 10.75], [0.0, 2.2, 10.73], [1.97, 7.56, 11.34], [1.97, 11.38, 12.8], [3.93, 4.95, 13.46], [1.97, 2.1, 13.48], [1.97, 7.51, 13.57], [0.0, 10.92, 13.84], [3.93, 8.6, 13.93], [0.0, 1.31, 14.27], [1.97, 2.69, 15.67], [1.97, 7.19, 16.01], [1.97, 4.87, 16.1], [3.93, 8.28, 16.37], [3.93, 1.89, 16.46], [1.97, 10.84, 16.48], [0.0, 4.41, 17.14], [3.93, 8.22, 18.6], [1.97, 1.79, 19.25], [0.0, 10.74, 19.27], [0.0, 4.35, 19.36], [1.97, 7.76, 19.64], [1.97, 5.45, 19.73], [1.97, 9.94, 20.06], [3.93, 11.33, 21.46], [0.0, 4.03, 21.8], [0.0, 1.71, 21.89], [1.97, 5.12, 22.16], [1.97, 10.53, 22.25], [0.0, 7.68, 22.27], [1.97, 1.25, 22.93], [1.97, 4.96, 24.4], [3.93, 10.42, 25.04], [1.97, 7.65, 25.06], [1.97, 1.17, 25.21], [-0.0, 4.59, 25.41], [3.93, 2.32, 25.67], [-0.0, 6.75, 25.82], [1.97, 8.17, 27.2], [1.97, 0.91, 27.48], [1.97, 10.37, 27.86], [3.93, 1.91, 28.08], [-0.0, 7.44, 28.0], [1.96, 4.65, 28.35], [0.0, 9.62, 28.52], [1.95, 0.92, 43.13], [3.92, 0.92, 41.33], [1.95, 0.92, 39.53], [3.92, 0.92, 37.73], [1.95, 0.92, 35.93], [3.92, 0.94, 34.15], [1.95, 1.01, 32.37], [3.92, 0.87, 30.66], [1.95, 4.86, 43.13], [3.92, 4.86, 41.33], [1.95, 4.86, 39.53], [3.92, 4.86, 37.73], [1.95, 4.86, 35.93], [3.92, 4.86, 34.09], [1.95, 4.83, 32.26], [3.92, 4.84, 30.51], [3.92, 2.89, 43.13], [1.95, 2.89, 41.33], [3.92, 2.89, 39.53], [1.95, 2.89, 37.73], [3.92, 2.89, 35.93], [1.95, 2.92, 34.14], [3.92, 2.9, 32.31], [1.95, 2.82, 30.5], [1.95, 8.79, 43.13], [3.92, 8.79, 41.33], [1.95, 8.79, 39.53], [3.92, 8.79, 37.73], [1.95, 8.79, 35.93], [3.92, 8.77, 34.17], [1.95, 8.69, 32.34], [3.92, 8.85, 30.63], [3.92, 6.82, 43.13], [1.95, 6.82, 41.33], [3.92, 6.82, 39.53], [1.95, 6.82, 37.73], [3.92, 6.82, 35.93], [1.95, 6.8, 34.13], [3.92, 6.87, 32.29], [1.95, 6.81, 30.5], [3.92, 10.75, 43.13], [1.95, 10.75, 41.33], [3.92, 10.75, 39.53], [1.95, 10.75, 37.73], [3.92, 10.75, 35.93], [1.95, 10.75, 34.14], [3.91, 10.72, 32.41], [1.95, 10.79, 30.77]], "largest_force_eV_per_A": 0.116}, "notes_on_the_results": {"warnings": ["Alone, the slab of Gd₃BiO₃ has states deep in its gap, as a face that isn't fully reconstructed does. Its bare levels, the dipole and the work may therefore be far from a real surface's, and so may the line-up where the crystals hardly bond.", "The Fermi level has reached r²SCAN's own valence band, whose carriers hold it back, so the barriers are less sure. The edges are read just behind the relaxed atoms.", "A negative barrier's size isn't reliable, since the edges were corrected after the charge had settled, and the k-mesh misses the band's extremum. It means that there is little or no barrier, and that the other is about the gap.", "Relaxation hadn't settled in the joined cell (0.12 eV/Å)."]}, "run_times": ["structure search with the learned potential PET-MAD and D3 (104 atoms): 190 s on 16 vCPUs (Intel Xeon).", "r²SCAN+rVV10 potentials and edges of a bulk crystal in our DFT code (14 atoms): 13 s on 16 vCPUs (Intel Xeon).", "HSE06 band edges of a bulk crystal in our DFT code (14 atoms): 165 s on 16 vCPUs (Intel Xeon).", "r²SCAN+rVV10 relaxation of a slab in our DFT code, 7 runs (56 to 104 atoms): 331 to 14,509 s each on 16 vCPUs (AMD EPYC, Intel Xeon).", "r²SCAN+rVV10 single point of a slab in our DFT code, 2 runs (104 atoms): 1,483 to 3,154 s each on 60 vCPUs (AMD EPYC, Intel Xeon).", "r²SCAN+rVV10 single point of a slab in our DFT code (56 atoms): 324 s on 16 vCPUs (Intel Xeon).", "r²SCAN+rVV10 relaxation of a slab in our DFT code, 2 runs (48 atoms): 69 to 641 s each on 16 vCPUs (Intel Xeon).", "r²SCAN+rVV10 single point of a slab in our DFT code, 2 runs (48 atoms): 216 to 257 s each on 16 vCPUs (Intel Xeon)."]}